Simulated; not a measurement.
{"material": "I4₁md NbP(001) on I4/mmm Rb₂HgO₂(001)", "family": "metals on semiconductors and insulators", "design": {"substrate": "Rb2HgO2", "film": "NbP", "fit": 1}, "method": "Our DFT code. r²SCAN+rVV10 with PAW at 480 eV and a dipole correction, on two stoichiometric slabs that meet at one interface, in vacuum. A metal's slab is about 12 Å thick, and another's about 18 to 22 Å, or less in the densest crystals. The learned potential PET-MAD, with D3, thins the strained film, relaxes each slab's far face, and searches the placings of a few stored endings. It moves a magnetic metal, and some other magnets, only as a whole, and those thin as a usual metal does. For up to three pairs of endings, DFT then relaxes up to 6 Å on each side of the interface, with the rest of the film rigid, and the same atoms of each slab alone. The values are those of the pair with the highest work of separation less the cost of its two cuts, which is the potential's less what the bare slabs gain in DFT. Band edges are the unstrained bulk crystals' in HSE06, plus spin–orbit shifts from r²SCAN in VASP where an element is as heavy as Cu (in a magnet, only with Se, Br, Te or I). They are lined up by the atoms' potentials in each slab's middle, and followed to the interface along any field there. Where a metal's carriers enter r²SCAN's own bands, they are read just behind the relaxed atoms. The crystals were relaxed once beforehand in VASP's r²SCAN+rVV10, and PET-MAD ranked their faces.", "check_against_measurements": {"summary": "The barriers were compared with published measurements on 249 pairs, whatever face was measured and with a pair's two barriers related by its measured gap, and were 0.45 eV off for electrons and 0.53 for holes (root mean square), with the largest misses on wide gaps. Their differences between two substrates under one metal beat predicting none, though for electrons only narrowly without the gaps of over 5 eV, but those between two metals on one substrate didn't: they were 0.44 eV off against 0.38, though 70% of those measured at 0.2 eV or more had the right sign. The works were compared with those of 62 pairs, mostly from liquid drops on ceramics or glass and then raised by 28% (the median by which the solid metals' calculated surface energies exceed their liquids' measured surface tensions), and were 0.76 J/m² too high on average, most of all on nitrides, SiC and diamond, and their differences were worse than predicting none (1.04 against 0.54 J/m²). The dipole is unchecked. Where two metals' barriers were calculated to differ by 0.65 eV or more, the measured difference was typically a third of that, so a ranking of metals is the calculation's, and may not hold in real contacts. The 25 electron barriers that were calculated at 0.6 eV or less, with 1.5 eV or more for holes, were 0.5 eV too low on average. About a fifth of the library was added after this comparison: most of its magnets, ordered alloys and semimetals, every crystal of over 24 atoms, and those with Pr, Nd or a noble gas. Eleven electron barriers with those metals, seven of them Cr's, were then 0.77 eV off, or 0.43 without Cr on BN, which was 2.2 eV too low. Three more were stopped unfinished.", "properties": {"electron barrier": {"bar": "missed, with an error in a change of substrate of 0.63 eV, against a bar of 0.40 and 1.31 for predicting no change", "least_change_taken_as_resolved": "0.65 eV"}, "hole barrier": {"bar": "missed, with an error in a change of substrate of 0.80 eV, against a bar of 0.40 and 1.71 for predicting no change", "least_change_taken_as_resolved": "0.8 eV"}}, "failed": {"a barrier's change between two metals on one substrate": "an error of 0.44 eV, against a bar of 0.40 and 0.38 for predicting no change", "work of separation": "an error in a change of 1.04 J/m², against a bar of 0.45 and 0.54 for predicting no change"}}, "known_limit": "Against measurements of liquid metals on crystals with a gap, this method's works of separation did worse than predicting no change. They are those of ideal, clean faces, and can be many times the measured ones, above all on diamond, SiC and nitrides. Our DFT code often warns that a k-mesh, which is shifted off Γ, lacks the crystal's symmetry. For 107 bulk crystals with that warning, the HSE06 gaps were within 0.1 eV of VASP's. Its effect on the slabs is untested.", "no_result": "In the learned potential PET-MAD the two crystals' atoms mix at once, so the search found no abrupt interface.", "run_times": ["HSE06 band edges of a bulk crystal in our DFT code (5 atoms): 8 s on 16 vCPUs (AMD EPYC).", "r²SCAN+rVV10 potentials and edges of a bulk crystal in our DFT code (5 atoms): 5 s on 16 vCPUs (AMD EPYC)."]}